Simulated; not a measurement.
{"property": "segregation of a dopant, solute or vacancy to a planar fault", "host": "Al3Sc", "host_structure": "L1₂", "fault": "superlattice intrinsic stacking fault on (1 1 1), with a shift of 1/3[-1 -1 2]", "guest": "Pd on a site of Sc", "series": ["Guests on sites of Sc at the superlattice intrinsic stacking fault on (1 1 1), with a shift of 1/3[-1 -1 2] in L1₂ Al3Sc"], "definition": "A segregation energy is that of the cell with the guest at a site, less that with it at the reference, 10.6 Å from the fault's middle. A negative one means that the fault binds the guest.", "method": "r²SCAN in our DFT code, with plane waves and PAW, in a fixed periodic cell of 120 sites, in which the faults lie 24 Å apart and the guest 10.0 Å from its images. The learned potential PET-MAD, which knows no charge, relaxed 15 starts, with the guest or its neighbours pushed off each site. r²SCAN relaxed every atom, from each ideal site and from a form off it, keeping each start's symmetry. The plane waves faded out smoothly about a cutoff of 390 eV, with Gaussian smearing of 0.2 eV, and energies are taken to zero width. It was relaxed on 3×3×1 k-points, and its energy is on 7×7×2. Our DFT code's search for lower electronic states ran on each final structure, on the coarser mesh, and included magnetic ones. PBEsol and RPBE repeated the main sites as single points on r²SCAN's structures, at 360 and 360 eV. The structures were scaled by 0.996 for PBEsol and 1.013 for RPBE, which brings the pure host to that functional's own volume. As one of a random few per cent, r²SCAN's single points were repeated in VASP 6.6.1, at 520 eV and from our DFT code's moments, on the coarser mesh and with our DFT code's change to the finer one added. There is no spin–orbit coupling, and no vibration or temperature. Neighbours are listed out to 3.53 Å, or to 1.22 times the nearest one's distance if that is more.", "known_errors": "These segregation energies haven't been checked against measurements. Wider or longer cells, or denser k-meshes, moved the energies of ten substitutional solutes in nonmagnetic elemental metals by 0.005 eV (5%) on average, and at most by 0.02. Larger cells weren't tried in compounds. A search with three times the starts and no symmetry changed one of 13 cases drawn at random, none of them an interstitial, by over 0.01 eV. That was Ni in TiN, by 0.06, which can leave its site in several directions. A metal's expansion is an estimate, corrected by the finer mesh's stress and a guessed stiffness, and can differ by 0.05 Å from its relaxed structure's.", "doubts": ["Some of these results are doubtful; see the notes after them."], "segregation_energy_on_the_site_nearest_the_fault's_middle_eV": {"r2SCAN": -0.385, "PBEsol": -0.362, "RPBE": -0.327, "r2SCAN in VASP": -0.384}, "agreement": "The methods agree on the sign. They span 0.058, or 16% of their mean size.", "sites": [{"height_ang": 1.14, "segregation_energy_eV": {"r2SCAN": -0.385, "PBEsol": -0.362, "RPBE": -0.327, "r2SCAN in VASP": -0.384}, "r2SCAN": {"without_the_guest": {"neighbours_ang": "9 Al at 2.891, 3 Al at 2.910", "bader_charge_e": 1.28}, "neighbours_ang": "2 Al at 2.455, 2 Al at 2.585, 2 Al at 2.847, 2 Al at 2.857, 1 Al at 3.060, 3 Al at 3.399, 1 Sc at 3.471", "move_off_the_site_ang": 0.69, "bader_charge_e": -2.35, "segregation_on_the_coarser_mesh_eV": -0.387}}, {"height_ang": 3.5, "segregation_energy_eV": {"r2SCAN": -0.335, "PBEsol": -0.337, "RPBE": -0.302, "r2SCAN in VASP": -0.335}, "r2SCAN": {"without_the_guest": {"neighbours_ang": "9 Al at 2.891, 3 Al at 2.919", "bader_charge_e": 1.26}, "neighbours_ang": "2 Al at 2.524, 2 Al at 2.579, 1 Al at 2.788, 2 Al at 2.864, 1 Al at 2.951, 2 Al at 3.202, 2 Al at 3.303", "move_off_the_site_ang": 0.58, "bader_charge_e": -2.14, "segregation_on_the_coarser_mesh_eV": -0.34}}, {"height_ang": 5.85, "segregation_energy_eV": {"r2SCAN": -0.028}, "r2SCAN": {"without_the_guest": {"neighbours_ang": "3 Al at 2.881, 6 Al at 2.890, 3 Al at 2.902", "bader_charge_e": 1.26}, "neighbours_ang": "2 Al at 2.483, 1 Al at 2.572, 1 Al at 2.577, 1 Al at 2.751, 1 Al at 2.870, 1 Al at 2.884, 1 Al at 2.995, 1 Al at 3.232, 1 Al at 3.240, 2 Al at 3.367, 1 Sc at 3.494", "move_off_the_site_ang": 0.66, "bader_charge_e": -2.21, "segregation_on_the_coarser_mesh_eV": -0.021}}, {"height_ang": 8.22, "segregation_energy_eV": {"r2SCAN": -0.03}, "r2SCAN": {"without_the_guest": {"neighbours_ang": "12 Al at 2.891", "bader_charge_e": 1.26}, "neighbours_ang": "2 Al at 2.521, 2 Al at 2.546, 1 Al at 2.835, 2 Al at 2.873, 1 Al at 2.901, 2 Al at 3.269, 2 Al at 3.308, 1 Sc at 3.518", "move_off_the_site_ang": 0.61, "bader_charge_e": -2.17, "segregation_on_the_coarser_mesh_eV": -0.009}}, {"height_ang": 10.58, "role": "the reference", "stands_at_eV": 0.0, "r2SCAN": {"without_the_guest": {"neighbours_ang": "12 Al at 2.891", "bader_charge_e": 1.26}, "neighbours_ang": "2 Al at 2.509, 2 Al at 2.545, 1 Al at 2.822, 2 Al at 2.873, 1 Al at 2.917, 2 Al at 3.281, 2 Al at 3.337, 1 Sc at 3.489", "move_off_the_site_ang": 0.64, "bader_charge_e": -2.2}}], "change_in_the_fault's_energy_for_each_percent_of_those_sites_mJ_per_m2": {"about": "It's an estimate for dilute guests spread at random, with no segregation. One part sums the energies on the 6 atomic planes of Sc nearest the fault, and is uncertain by about 1.0, from the reference alone. The other is from the fault's own stress, as each per cent changes the lattice by −0.01%, taken as alike along all axes.", "r2SCAN": -7.9, "its_parts": {"from_the_sites": -8.3, "from_the_lattice": 0.4}}, "relaxation_volume_at_the_reference_from_the_cell's_pressure_r2SCAN_ang3": -2.0, "clean_fault_r2SCAN": {"energy_mJ_per_m2": 224, "expansion_along_the_normal_ang": -0.08, "volume_for_each_site_ang3": 17.03}, "perfect_crystal_r2SCAN": {"space_group": "Pm-3m (221)", "unstrained_cell_to_which_the_indices_refer": {"a_ang": 4.087, "b_ang": 4.087, "c_ang": 4.087, "alpha": 90.0, "beta": 90.0, "gamma": 90.0}, "bulk_modulus_at_fixed_shape_and_sites_GPa": 94}, "structures_r2SCAN": {"about": "The atoms are those nearest the guest, in Å from it, with z along the fault's normal.", "cell_ang": [[8.669, -5.005, 0.0], [0.0, 10.01, 0.0], [-2.89, -1.668, 23.551]], "at_a_height_of_1.14_ang": ["Pd 0.000 0.000 0.000", "Al 2.415 -0.396 -0.198", "Al 0.864 2.289 -0.198", "Al 0.871 -1.169 2.134", "Al -0.577 1.339 2.134", "Al 0.844 -1.152 -2.463", "Al -0.576 1.307 -2.463", "Al 0.863 -2.717 -0.199", "Al -1.921 2.106 -0.199", "Al -1.968 -1.136 2.049", "Al -2.011 -1.161 -2.480", "Al -2.012 -2.733 -0.208", "Al -3.373 -0.376 -0.208", "Sc 2.360 1.363 2.150", "Sc 2.365 1.366 -2.538", "Sc -0.569 -3.706 2.148", "Sc -3.494 1.360 2.148", "Al 3.883 2.242 -0.202", "Al 3.781 -1.142 2.137", "Al 0.901 3.845 2.137", "Sc -0.579 -3.726 -2.541", "Sc -3.516 1.362 -2.541", "Al 0.879 0.508 4.481", "Al 3.664 -2.770 -0.199", "Al -0.567 4.558 -0.199", "Al 3.661 -1.185 -2.536", "Al 0.804 3.763 -2.536", "Al -2.010 3.823 2.123", "Al 2.306 -3.652 2.123", "Al -1.934 3.743 -2.523"], "at_the_reference": ["Pd 0.000 0.000 0.000", "Al 1.054 -1.100 1.993", "Al -0.426 1.463 1.993", "Al 2.498 -0.253 -0.418", "Al 1.030 2.290 -0.418", "Al -1.824 -1.053 1.879", "Al 0.977 -2.670 -0.414", "Al -1.824 2.181 -0.414", "Al 0.964 0.557 -2.697", "Al -1.840 -2.683 -0.425", "Al -3.243 -0.252 -0.425", "Al -0.442 -1.878 -2.723", "Al -1.847 0.556 -2.723", "Sc 2.502 1.445 1.957", "Sc -0.419 -3.606 1.956", "Sc -3.333 1.440 1.956", "Sc 2.494 -1.936 -2.775", "Sc -0.430 3.127 -2.775", "Al 1.038 0.599 4.311", "Al 3.921 -1.069 1.949", "Al 1.035 3.930 1.949", "Al 3.914 2.260 -0.416", "Al -0.413 -1.906 4.299", "Al -1.857 0.595 4.299", "Al 2.464 -3.569 1.943", "Al -1.859 3.919 1.943", "Sc -3.350 -1.934 -2.781", "Al 3.916 -2.749 -0.409", "Al -0.423 4.766 -0.409", "Al 3.890 0.579 -2.763"]}, "notes_on_the_results": {"doubts": ["The two farthest sites differ by 0.030 eV, or 8% of the largest energy near the fault, so the reference is that uncertain.", "The guest lies 0.64 Å off its site at the reference, and not every direction was tried at each site. "]}, "run_times": ["r²SCAN relaxation of the perfect crystal, in our DFT code (4 atoms): 14 s on 8 vCPUs (AMD EPYC).", "a search of a boundary's structures on the learned potential PET-MAD (40 atoms): 38 s on 16 vCPUs (Intel Xeon).", "r²SCAN relaxation of a fault, with single points of it and of the perfect crystal, in our DFT code (40 atoms): 290 s on 16 vCPUs (AMD EPYC).", "a search of a guest's sites and forms on the learned potential PET-MAD (120 atoms): 52 s on 16 vCPUs (AMD EPYC).", "r²SCAN runs of the wide cell without a guest, in our DFT code, 2 runs (120 atoms): 127 to 138 s each on 16 vCPUs (AMD EPYC, Intel Xeon).", "r²SCAN relaxation and single point of a guest at one site, in our DFT code, 10 runs (120 atoms): 330 to 1,323 s each on 16 vCPUs (AMD EPYC, Intel Xeon).", "PBEsol search for the perfect crystal's volume, in our DFT code (4 atoms): 5 s on 8 vCPUs (AMD EPYC).", "PBEsol single points on r²SCAN's structures, in our DFT code, 3 runs (120 atoms): 147 to 267 s each on 16 vCPUs (AMD EPYC, Intel Xeon, Intel Xeon 6975P-C).", "RPBE search for the perfect crystal's volume, in our DFT code (4 atoms): 6 s on 8 vCPUs (AMD EPYC).", "RPBE single points on r²SCAN's structures, in our DFT code, 3 runs (120 atoms): 145 to 258 s each on 16 vCPUs (AMD EPYC, Intel Xeon 6975P-C)."]}